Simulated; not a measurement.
{"formula": "BaP2", "space_group": "Pc", "property": "band gap", "method": {"name": "HSE06, without phonons or spin–orbit coupling, but for the values that name the coupling", "program": "dft", "known_error": "In our tests on 150 semiconductors to which it gave 1 to 4 eV, HSE06 missed the measured gap by 0.3 eV on average, and was up to about 1 eV too narrow in ionic ones."}, "caution": "The crystal's structure or ground state is in some doubt; see the notes after the results.", "structure": {"cell": {"a": 6.425, "b": 12.165, "c": 7.712, "beta": 127.36}, "sites": [["Ba", "2a", 0, 0.0887, 0], ["Ba", "2a", 0.2734, 0.2521, 0.6042], ["Ba", "2a", 0.5463, 0.4106, 0.2132], ["P", "2a", 0.0966, 0.4581, 0.2756], ["P", "2a", 0.4494, 0.047, 0.9341], ["P", "2a", 0.5906, 0.1221, 0.4574], ["P", "2a", 0.7056, 0.1424, 0.236], ["P", "2a", 0.8416, 0.3578, -0.0189], ["P", "2a", 0.951, 0.3743, 0.7549]], "relaxed_in": "r²SCAN+rVV10", "starting_structure": "a guess, made by putting other elements into another crystal's structure, and relaxing or resizing it with learned potentials"}, "values": {"band_gap_eV": 1.12, "gap_type": "direct", "valence_top_at": "Γ", "conduction_bottom_at": "Γ", "least_direct_gap_eV": 1.12, "band_gap_with_spin_orbit_eV": 1.12}, "ground_state": {"method": "r²SCAN+rVV10", "program": "dft", "energy_above_hull_meV_per_atom": 0, "band_gap_eV": 0.72, "magnetic_order": "none"}, "notes_on_the_results": {"notes": ["Spin–orbit coupling doesn't change the gap in r²SCAN on this structure, and so is taken not to change HSE06's.", "The remaining notes are on the crystal's structure and ground state.", "The crystal's relaxation moved far from the starting structure.", "The crystal's structure is within 0.1 Å of space group P2_1/c."]}, "run_times": {"this_property": ["HSE06 single point with band energies (18 atoms, 40 k-points, bands at 4 k-points): 43 s on 32 vCPUs (AMD EPYC).", "r²SCAN single point (18 atoms, 18 k-points): 16 s on 4 vCPUs (AMD EPYC).", "r²SCAN single point (18 atoms, 84 k-points): 16 s on 16 vCPUs (AMD EPYC).", "r²SCAN single point with band energies (18 atoms, 48 k-points, bands at 122 k-points): 27 s on 16 vCPUs (AMD EPYC).", "r²SCAN single point with band energies (18 atoms, 48 k-points, bands at 5 k-points): 33 s on 4 vCPUs (AMD EPYC).", "r²SCAN+SOC single point with band energies (18 atoms, 40 k-points, with a search for the band edges over many further k-points): 2.7 min on 16 vCPUs (AMD EPYC).", "Together these used 81 vCPU-minutes.", "Of these, the runs added for a study of the band edges with spin–orbit coupling (methods run: r²SCAN, r²SCAN+SOC) used 58 vCPU-minutes.", "A calculation may also rest on runs that weren't added for it."]}}